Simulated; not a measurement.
{"material": "I4₁md TaP(103) on P-3m1 Bi₄GeTe₇(0001)", "family": "metals on semiconductors and insulators", "design": {"substrate": "Bi4GeTe7", "film": "TaP", "fit": 1}, "method": "Our DFT code. r²SCAN+rVV10 with PAW at 480 eV and a dipole correction, on two stoichiometric slabs that meet at one interface, in vacuum. A metal's slab is about 12 Å thick, and another's about 18 to 22 Å, or less in the densest crystals. The learned potential PET-MAD, with D3, thins the strained film, relaxes each slab's far face, and searches the placings of a few stored endings. It moves a magnetic metal, and some other magnets, only as a whole, and those thin as a usual metal does. For up to three pairs of endings, DFT then relaxes up to 6 Å on each side of the interface, with the rest of the film rigid, and the same atoms of each slab alone. The values are those of the pair with the highest work of separation less the cost of its two cuts, which is the potential's less what the bare slabs gain in DFT. Band edges are the unstrained bulk crystals' in HSE06, plus spin–orbit shifts from r²SCAN in VASP where an element is as heavy as Cu (in a magnet, only with Se, Br, Te or I). They are lined up by the atoms' potentials in each slab's middle, and followed to the interface along any field there. Where a metal's carriers enter r²SCAN's own bands, they are read just behind the relaxed atoms. The crystals were relaxed once beforehand in VASP's r²SCAN+rVV10, and PET-MAD ranked their faces.", "check_against_measurements": {"summary": "The barriers were compared with published measurements on 249 pairs, whatever face was measured and with a pair's two barriers related by its measured gap, and were 0.45 eV off for electrons and 0.53 for holes (root mean square), with the largest misses on wide gaps. Their differences between two substrates under one metal beat predicting none, though for electrons only narrowly without the gaps of over 5 eV, but those between two metals on one substrate didn't: they were 0.44 eV off against 0.38, though 70% of those measured at 0.2 eV or more had the right sign. The works were compared with those of 62 pairs, mostly from liquid drops on ceramics or glass and then raised by 28% (the median by which the solid metals' calculated surface energies exceed their liquids' measured surface tensions), and were 0.76 J/m² too high on average, most of all on nitrides, SiC and diamond, and their differences were worse than predicting none (1.04 against 0.54 J/m²). The dipole is unchecked. Where two metals' barriers were calculated to differ by 0.65 eV or more, the measured difference was typically a third of that, so a ranking of metals is the calculation's, and may not hold in real contacts. The 25 electron barriers that were calculated at 0.6 eV or less, with 1.5 eV or more for holes, were 0.5 eV too low on average. About a fifth of the library was added after this comparison: most of its magnets, ordered alloys and semimetals, every crystal of over 24 atoms, and those with Pr, Nd or a noble gas. Eleven electron barriers with those metals, seven of them Cr's, were then 0.77 eV off, or 0.43 without Cr on BN, which was 2.2 eV too low. Three more were stopped unfinished.", "properties": {"electron barrier": {"bar": "missed, with an error in a change of substrate of 0.63 eV, against a bar of 0.40 and 1.31 for predicting no change", "least_change_taken_as_resolved": "0.65 eV"}, "hole barrier": {"bar": "missed, with an error in a change of substrate of 0.80 eV, against a bar of 0.40 and 1.71 for predicting no change", "least_change_taken_as_resolved": "0.8 eV"}}, "failed": {"a barrier's change between two metals on one substrate": "an error of 0.44 eV, against a bar of 0.40 and 0.38 for predicting no change", "work of separation": "an error in a change of 1.04 J/m², against a bar of 0.45 and 0.54 for predicting no change"}}, "known_limit": "Against measurements of liquid metals on crystals with a gap, this method's works of separation did worse than predicting no change. They are those of ideal, clean faces, and can be many times the measured ones, above all on diamond, SiC and nitrides.", "no_result": "The band edges of bulk Bi₄GeTe₇ couldn't be calculated, so no DFT was run on the interface. The electrons did not reach self-consistency.", "run_times": ["structure search with the learned potential PET-MAD and D3 (152 atoms): 153 s on 16 vCPUs (AMD EPYC).", "r²SCAN+rVV10 potentials and edges of a bulk crystal in our DFT code (12 atoms): 7 s on 16 vCPUs (AMD EPYC).", "HSE06 band edges of a bulk crystal in our DFT code (12 atoms): 29 s on 16 vCPUs (AMD EPYC).", "a step, with no result: 416 s on 16 vCPUs (AMD EPYC)."]}